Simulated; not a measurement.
{"reaction": "HfHCl3 + SiH4 → HfH2Cl2 + SiH3Cl", "what": "Exchange of ligands in the gas: Cl on Hf changes places with H on the Si of SiH4.", "about": "One reaction of two uncharged molecules in the gas. The first is a precursor for atomic layer or chemical vapour deposition, a fragment of one or the product of its earlier exchanges, and the other a co-reactant, etchant, by-product or radical that it may meet. Such reactions run where doses overlap, and are only analogues of those on a surface. The reaction was listed by rule, so the same pair may react faster in another way, and its molecules may never have been made. Each is taken as a monomer, though some, such as BH3 and many of Al's, dimerise. Formulas show which atoms are joined, and no multiple bonds.", "method": {"program": "PySCF 2.15.1, in Gaussian basis sets with density fitting. Elements beyond Kr have scalar-relativistic core potentials, and lighter ones no relativity.", "search": "The learned potential OrbMol-v2 searched each molecule's shapes, conformers and spins. It sought the path from random guesses with the bonds half made, and by drawing the free molecules together, and followed each saddle down on both sides. Isomers of one complex are taken to interconvert freely.", "structures": "The lowest few forms of each molecule and the lowest path's saddles were relaxed in ωB97X-D3(BJ), in def2-TZVP with def2-SVP on C and H. So were that path's intermediates, and the reactants' complex and the deepest one where the potential binds them by over 34 kJ/mol, in one whole spin. That functional also gave the harmonic vibrations (by finite differences), the dipoles, the Mayer bond orders and the Hirshfeld charges, whose free atoms are spherical, spin-restricted Hartree–Fock ones.", "energies": "Single points on those structures in def2-TZVPD, with no counterpoise correction. ωB97M-V is the main method, and each molecule has the spin that is lowest in it. Open shells are unrestricted, and so is a singlet saddle, pair's complex or molecule with a partly filled d shell, where ωB97X-D3(BJ) finds that lower. Those states were tested for stability only in that functional, from which the others start. The d⁰ molecules of Cr, Ru and Os were tested too, unless a doubt says otherwise, but are taken as open shells only where all four functionals prefer that by 8 kJ/mol or more, since exact exchange favours it. Other singlet molecules are restricted and untested. r²SCAN has no exact exchange, and usually puts barriers too low. Spin–orbit coupling is left out, but for the levels of free O, OH and halogen atoms, which are from separate first-order PBE0 runs in our DFT code.", "CCSD(T)": "On restricted Hartree–Fock orbitals with a frozen core, in def2-TZVPP, plus MP2's change on going to def2-QZVPP. It isn't extrapolated to a complete basis. Transition metals' outer s and p shells, and the d shells of Ga to Br and In to I, are correlated in these valence bases with no counterpoise correction, which overbinds their saddles and complexes (by up to 26 kJ/mol, or 39%, in a few tests in MP2).", "thermal_terms": "Ideal gases at 1 bar, of rigid rotors with unscaled harmonic vibrations, each in one conformer. The entropy of modes under about 100 cm⁻¹ is damped by Grimme's formula. All the methods share these terms.", "rates": "Transition-state theory from the free reactants over each saddle, with Eckart's tunnelling. That is in series with their meeting, as hard spheres 5 Å across, and with the products' parting, by detailed balance with such a meeting (or for a single product, with its falling apart at kT/h). They're forward rates, in the limit of high pressure, with any complex in a steady state. An error of 10 kJ/mol changes one eightfold at 300 °C. The shared entropies' error can be tenfold too, and isn't in the spread."}, "known_errors": ["Against measurements on small molecules, ωB97M-V missed three of our five marks. Its reaction enthalpies are off by 7 kJ/mol on average (8%) in 27 cases with no transition metal, which passed, and by 20 (24%) in 14 with one, which missed. Its 16 rates of abstraction are off threefold on average, which passed. Its 12 other rates are off twentyfold, and their changes between like cases by 106%, which missed. The worst are its only two of transition metals: Ti(NMe2)4 with NH3 is ten million times too slow, for no known reason, and Fe(CO)4 with H2, which changes spin, 20,000 times too fast. Its 20 activation energies are off by 7 kJ/mol (42%), which missed. In that order CCSD(T), which lacks that Ti case, is off by 6%, 16%, elevenfold, eightfold and 21%. Four more cases have no calculated rate. Nearly all the rates are of silanes and germanes, and none is of Mo, W, Ru, Rh or Ir, nor of an exchange between centres, a silylation, an addition to an oxo or a transfer of O.", "In 47 random cases with a rate, most of them small, a separate search from other random starts gave one over ten times higher in 1 (2%), by 300,000 times, and over ten times lower in 2.", "DFT refines only the potential's lowest saddle for a stage, unless that fails. "], "molecules": {"HfHCl3": {"spin": "singlet", "reacting_bonds": ["Hf–Cl 2.32 Å, order 1.16"], "charges_e": ["Hf +0.66"], "dipole_D": 0.1, "symmetry_number": 3}, "SiH4": {"spin": "singlet", "reacting_bonds": ["Si–H 1.48 Å, order 0.96"], "charges_e": ["Si +0.29"], "dipole_D": 0.0, "symmetry_number": 12}, "HfH2Cl2": {"spin": "singlet", "reacting_bonds": ["Hf–H 1.84 Å, order 0.97"], "charges_e": ["Hf +0.69"], "dipole_D": 0.22, "symmetry_number": 2}, "SiH3Cl": {"spin": "singlet", "reacting_bonds": ["Si–Cl 2.05 Å, order 1.13"], "charges_e": ["Si +0.34"], "dipole_D": 1.34, "symmetry_number": 3}}, "reaction_enthalpy_at_298_K_kJ_mol": {"ωB97M-V": 121.2, "PW6B95-D3(BJ)": 126.2, "PBE0-D3(BJ)": 125.3, "r²SCAN-D4": 130.3, "CCSD(T)": 128.9, "range": "9.1 kJ/mol, 7% of their mean size", "signs": "agree"}, "of_which_zero_point_kJ_mol": -0.9, "reaction_entropy_at_298_K_J_mol_K": 18.8, "ωB97M-V_reaction_free_energy_at_1_bar_kJ_mol": {"100 °C": 113.8, "200 °C": 111.4, "300 °C": 108.9, "400 °C": 106.2}, "paths": [{"whole_spin": "singlet", "tries": 192, "path": "The lowest found. A lower one may exist.", "stages": [{"saddle_between": "the reactants' complex and the products' complex, by descents in DFT", "imaginary_mode_cm-1": "214i", "enthalpy_over_the_free_reactants_at_298_K_kJ_mol": {"ωB97M-V": 102.6, "PW6B95-D3(BJ)": 91.1, "PBE0-D3(BJ)": 90.2, "r²SCAN-D4": 96.3, "CCSD(T)": 104.3, "range": "14.1 kJ/mol, 15% of their mean size", "signs": "agree"}, "of_which_zero_point_kJ_mol": 10.5, "entropy_at_298_K_J_mol_K": -151.1, "parting": ["Hf–Cl 2.57 Å, order 0.51", "Si–H 1.67 Å, order 0.49"], "forming": ["Hf–H 1.95 Å, order 0.43", "Si–Cl 2.28 Å, order 0.72"], "other_bonds_between_the_two": ["Hf–Si 2.78 Å, order 0.35", "Hf–H 2.24 Å, order 0.18"], "charge_on_the_first_reactants_atoms_e": -0.06, "structure_Å": "Hf 0.00 0.00 0.00; Cl 2.16 0.62 0.62; Cl -1.11 -0.68 1.93; Cl 0.56 -0.30 -2.49; H -0.93 1.52 -0.38; Si -1.33 -1.46 -1.95; H -1.87 -1.08 -3.28; H -1.76 -2.88 -1.81; H -0.31 -1.80 -0.67; H -1.94 -0.41 -1.04"}], "lowest_complexes_found": [{"what": "the products' complex", "enthalpy_over_the_free_reactants_at_298_K_kJ_mol": {"ωB97M-V": 89.4, "PW6B95-D3(BJ)": 92.2, "PBE0-D3(BJ)": 91.2, "r²SCAN-D4": 97.9, "range": "8.5 kJ/mol, 9% of their mean size", "signs": "agree"}, "entropy_at_298_K_J_mol_K": -127.2, "parting": ["Hf–Cl 2.73 Å, order 0.32", "Si–H 2.67 Å, order 0.04"], "forming": ["Hf–H 1.86 Å, order 0.92", "Si–Cl 2.11 Å, order 0.94"], "charge_on_the_first_reactants_atoms_e": -0.02}]}], "rates": {"°C": [100, 200, 300, 400], "log10_rate_constant_cm3_per_molecule_and_s": {"ωB97M-V": [-28.7, -25.5, -23.4, -21.9], "PW6B95-D3(BJ)": [-27.1, -24.2, -22.3, -21.0], "PBE0-D3(BJ)": [-27.0, -24.1, -22.3, -20.9], "r²SCAN-D4": [-27.8, -24.8, -22.8, -21.4], "CCSD(T)": [-28.9, -25.7, -23.5, -22.0], "range": [1.9, 1.6, 1.2, 1.1]}, "ωB97M-V_log10_chance_per_collision": [-19.3, -16.2, -14.1, -12.6], "ωB97M-V_limited_at_300_°C_by": "a saddle", "ωB97M-V_tunnelling_factor_at_the_highest_saddle": [1.0, 1.0, 1.0, 1.0]}, "run_times": ["search over shapes, conformers and spins, with the learned potential OrbMol-v2, 4 runs (5 atoms): 12 to 20 s each on 4 vCPUs (AMD EPYC, Intel Xeon).", "ωB97X-D3(BJ) relaxations and vibrations, and single points in four functionals, in PySCF (5 atoms): 129 s on 8 vCPUs (AMD EPYC).", "ωB97X-D3(BJ) relaxations and vibrations, and single points in four functionals, in PySCF, 3 runs (5 atoms): 24 to 98 s each on 4 vCPUs (AMD EPYC).", "search for a reaction's path, with the learned potential OrbMol-v2, 2 runs (10 atoms): 172 to 435 s each on 16 vCPUs (AMD EPYC).", "ωB97X-D3(BJ) saddle search and vibrations, and single points in four functionals, in PySCF (10 atoms): 1,259 s on 8 vCPUs (AMD EPYC).", "ωB97X-D3(BJ) relaxation of a complex, its vibrations, and single points in four functionals, in PySCF (10 atoms): 494 s on 8 vCPUs (AMD EPYC).", "CCSD(T) in a triple-zeta basis, and MP2 in that and a quadruple-zeta one, in PySCF (10 atoms): 896 s on 16 vCPUs (AMD EPYC).", "CCSD(T) in a triple-zeta basis, and MP2 in that and a quadruple-zeta one, in PySCF (5 atoms): 132 s on 8 vCPUs (AMD EPYC).", "CCSD(T) in a triple-zeta basis, and MP2 in that and a quadruple-zeta one, in PySCF, 3 runs (5 atoms): 24 to 170 s each on 4 vCPUs (AMD EPYC, Intel Xeon)."]}